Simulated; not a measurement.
{"series": "Pairs of an interstitial H with a defect on a site of O in polar orthorhombic HfO2, at the charge +2", "what_changes": "the partner", "about": "These values are gathered from the members' own records, and the series may have further members that aren't given here. A pair of members is compared in the methods that have both. The methods disagree on it if two put it in opposite orders, each by more than any stated margin, and it's otherwise too close to tell if one is within that margin. Signs are counted likewise. A percentage is null where the mean size is within the margin. Agreement between methods doesn't show that they're right.", "quantities": [{"quantity": "the relaxation volume with the Fermi level tied to the conduction band's edge, in Å³", "methods_and_checks": ["Plane-wave PAW DFT, from supercells' stresses, with each method on its own lattice. Against measurements, and as a share of their mean size, HSE06 missed the volumes of 12 dopants in Si, Ge, GaAs and diamond by 20% on average, the pressure shifts of 16 levels in Si, Ge, GaAs and InP by 19%, and the traceless dipoles of 6 defects in Si and diamond by 26%, with every clear sign right. Most of those levels' shifts are largely the band's own. No other host was checked, and so no oxide or nitride."], "members": [{"member": "F on a site of O", "note": "In the search this pair lay above its separated parts at every Fermi level, so it isn't bound, and would last only while they can't move.", "HSE06": 6.0, "DD-r²SCAN": 6.2, "r²SCAN": 6.4}, {"member": "N on a site of O", "HSE06": 9.7, "DD-r²SCAN": 10.1, "r²SCAN": 10.4}], "agreement": {"margin": 0.7, "all methods": {"on_each_member's_sign": {"agree": 2, "disagree": 0}, "on_each_pair's_order": {"agree": 1, "disagree": 0}}, "DD-r²SCAN against HSE06": {"on_each_member's_sign": {"agree": 2, "disagree": 0}, "on_each_pair's_order": {"agree": 1, "disagree": 0}, "mean_difference": 0.3, "mean_absolute_difference_as_percent_of_the_mean_size": 3.8, "mean_absolute_difference_in_changes_between_members_as_percent_of_their_mean_size": 5.4}, "r²SCAN against HSE06": {"on_each_member's_sign": {"agree": 2, "disagree": 0}, "on_each_pair's_order": {"agree": 1, "disagree": 0}, "mean_difference": 0.55, "mean_absolute_difference_as_percent_of_the_mean_size": 7.0, "mean_absolute_difference_in_changes_between_members_as_percent_of_their_mean_size": 8.1}}}]}